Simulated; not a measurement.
{"subject": "The ideal tensile strength of the Σ5 (210)[001] symmetric tilt boundary of Al3Sc (L12)", "series": ["Tensile strength of grain boundaries in Al3Sc (L12): symmetric tilt about [001]", "Tensile strength of grain boundaries in Al3Sc (L12): symmetric tilt about [11-2]", "Tensile strength of grain boundaries in Al3Sc (L12): the misorientation of the (310) twin, on other planes through [001]", "Tensile strength of the Σ5 (210)[001] symmetric tilt boundary in L12 crystals"], "method": "Plane-wave PAW DFT in VASP 6.6.1 (our patched build, which its runs name), at 0 K, without vibrations or spin–orbit coupling. A periodic bicrystal is stretched along its boundaries' normal, with its width held at the bulk's and no shear strain, and its atoms are relaxed at each step. The strength is the highest normal stress on that path. r²SCAN, PBEsol and RPBE each have a path of their own, on their own lattice and with their own random shaking. The cell is too small for a crack or a dislocation to start locally, so this is an ideal strength, far above a real one. The cell has 56 sites, is 4.1 Å across at its narrowest, and has two equivalent boundaries about 13 Å apart. Their starting form was proposed by a search on potentials, relaxed by DFT in our DFT code, and scaled to VASP's lattice. Strains count from that clean cell's height. The steps are of 3% strain, until the stress has fallen by a fifth, or for three steps after its highest. A bicrystal goes on past such a fall while it has slid more than it has opened, and for up to six steps after its highest while its stress is rising again. Two more, of 1.5% and 0.75%, then start from the highest point so far, and from any earlier peak that it fell a fifth from. Each step's start is shaken by 0.02 Å, and relaxed without symmetry, by an optimiser of ours, to 0.008 eV/Å, or until its stress is 30% under the highest. So a stress that is marked as not fully relaxed shows only where we stopped, and might have fallen to nothing. No test for saddles follows, and the highest point usually lies slightly past an instability. The perfect crystal is stretched along the same direction, but unshaken and in its smallest cell, so no slip or longer wave can lower its strength. The datasets are Al and Sc_sv, the cutoff is 450 eV, and the Gaussian smearing is 0.15 eV. The bicrystal's mesh is 7×3×1. Stresses are corrected for the basis's own (Pulay) stress, which was found from the bulk's energies, and is +0.0 GPa in r²SCAN. The k-points that are listed for the lattice's runs are counted before the crystal's symmetry reduced them. The paths have no spin. r²SCAN's highest point is also solved from a start with parallel moments on its transition metals, though a rough first run in PBEsol can remove weak ones.", "known_errors": "In our tests, other shaking and a finer k-mesh changed 15 strengths of six boundaries by a median 2%, but one by over 10% (Cu with Bi), and moved Cu's stresses before the peak by up to 9% of its strength, and Al's by about 5%. Merely rerunning an Ir boundary that rearranges changed its strength by up to 12%. Doubling the cell's narrow side lowered the strength of Mo's Σ5 (310) by 11%, and made the Σ3 (111) of Mo and W give way sooner too, but didn't change that of NiAl's Σ5 (310). A second code, our DFT code, with the unstretched cell's height and shear relaxed, gave seven r²SCAN strengths from 5% lower to 0.5% higher. ", "lab_check": "Ideal strengths of grain boundaries have no lab check, as real ones fail from flaws at far lower stresses.", "the_perfect_crystal": {"strain_percent_and_stress_GPa": {"r²SCAN": [[0.0, 0.0], [3.0, 5.2], [6.0, 9.1], [9.0, 11.5], [12.0, 13.3], [15.0, 14.8], [18.0, 15.7], [21.0, 16.3], [24.0, 16.8], [27.0, 17.0], [30.0, 17.1], [31.5, 17.1], [32.25, 17.1], [33.0, 17.1], [36.0, 16.9], [39.0, 16.3]], "PBEsol": [[0.0, 0.0], [3.0, 4.9], [6.0, 8.7], [9.0, 10.9], [12.0, 12.6], [15.0, 13.9], [18.0, 14.9], [21.0, 15.6], [24.0, 16.0], [27.0, 16.3], [30.0, 16.5], [33.0, 16.6], [33.75, 16.5], [34.5, 16.5], [36.0, 16.3], [39.0, 15.8], [42.0, 15.3]], "RPBE": [[0.0, 0.0], [3.0, 4.3], [6.0, 7.6], [9.0, 9.6], [12.0, 11.0], [15.0, 12.2], [18.0, 13.0], [21.0, 13.6], [24.0, 14.1], [27.0, 14.3], [30.0, 14.5], [33.0, 14.5], [33.75, 14.5], [34.5, 14.5], [36.0, 14.3], [39.0, 13.8], [42.0, 13.3]]}, "strength_GPa": {"r²SCAN": 17.1, "PBEsol": 16.6, "RPBE": 14.5}, "r²SCAN_at_the_highest_stress": {"mean_sideways_stress_GPa": 7.5, "shear_stress_on_the_plane_GPa": 2.2}}, "the_boundary": {"strain_percent_and_stress_GPa": {"r²SCAN": [[0.0, 0.3], [3.0, 3.7], [6.0, 6.4], [9.0, 9.1], [12.0, 11.2], [15.0, 12.8], [16.5, 12.9], [17.25, 8.2, "not fully relaxed"], [18.0, 8.9, "not fully relaxed"]], "PBEsol": [[0.0, 0.0], [3.0, 3.4], [6.0, 6.0], [9.0, 8.6], [12.0, 10.7], [15.0, 12.3], [18.0, 12.9], [18.75, 9.0, "not fully relaxed"], [19.5, 6.8, "not fully relaxed"], [21.0, 8.8, "not fully relaxed"]], "RPBE": [[0.0, 0.1], [3.0, 2.9], [6.0, 5.3], [9.0, 7.6], [12.0, 9.5], [15.0, 10.9], [16.5, 11.4], [17.25, 11.4], [18.0, 7.5, "not fully relaxed"]]}, "strength_GPa": {"r²SCAN": 12.9, "PBEsol": 12.9, "RPBE": 11.4}, "r²SCAN_at_the_highest_stress": {"mean_sideways_stress_GPa": 5.7, "shear_stress_on_the_plane_GPa": 0.0}, "r²SCAN_structures": {"most_stretched_bond": {"atoms": "Al–Al", "length_A": {"at_0_percent": 2.6, "at_the_highest_stress": 3.31}, "its_nearer_atom_from_a_boundary_A": 0.2}, "roomiest_hole": {"at_0_percent": {"radius_to_the_nearest_nucleus_A": 2.3, "that_atom's_first_distance_from_a_boundary_A": 3}, "at_the_highest_stress": {"radius_to_the_nearest_nucleus_A": 2.6, "that_atom's_first_distance_from_a_boundary_A": 1}, "at_18_percent_not_fully_relaxed": {"radius_to_the_nearest_nucleus_A": 2.9, "that_atom's_first_distance_from_a_boundary_A": 0}}, "largest_sideways_slip_between_neighbours_A": {"at_the_highest_stress": 0.3, "at_18_percent_not_fully_relaxed": 0.3}}}, "result": {"strength_GPa": {"r²SCAN": 12.9, "PBEsol": 12.9, "RPBE": 11.4}, "change_from_the_perfect_crystal_percent": {"r²SCAN": -24.6, "PBEsol": -21.9, "RPBE": -21.3}, "agreement": "The methods span 12% of the highest strength. In r²SCAN, PBEsol and RPBE it's weaker than the perfect crystal."}, "structure": {"about": "The bicrystal at its highest stress, relaxed in r²SCAN, in Cartesian Å. Its boundaries began near 0.5 and 0.0 of its height.", "cell": [[4.086, 0.0, 0.0], [0.0, 9.137, 0.0], [0.0, 0.0, 30.77]], "atoms": ["Al 2.04 1.77 0.49", "Sc 0.00 8.73 1.30", "Al 2.04 4.37 1.50", "Al 0.00 2.48 2.34", "Al 2.04 6.97 2.73", "Al 2.04 0.59 3.44", "Sc 0.00 5.07 3.75", "Al 0.00 7.85 4.55", "Al 2.04 3.25 4.68", "Sc 0.00 1.41 5.61", "Al 2.04 6.00 5.68", "Al 2.04 8.72 6.67", "Al 0.00 4.13 6.70", "Al 2.04 2.29 7.69", "Sc 0.00 6.86 7.69", "Al 0.00 0.46 8.68", "Al 2.04 5.01 8.71", "Al 2.04 7.72 9.70", "Sc 0.00 3.17 9.77", "Al 2.04 1.33 10.70", "Al 0.00 5.87 10.83", "Sc 0.00 8.65 11.62", "Al 2.04 4.00 11.94", "Al 2.04 6.76 12.66", "Al 0.00 2.11 13.03", "Al 2.05 0.22 13.88", "Sc 0.00 5.00 14.08", "Al 2.05 2.81 14.87", "Al 2.05 7.37 15.87", "Sc 0.00 0.42 16.69", "Al 2.05 4.78 16.88", "Al 0.00 6.66 17.73", "Al 2.05 2.18 18.12", "Al 2.05 8.56 18.83", "Sc 0.00 4.07 19.14", "Al 0.00 1.29 19.94", "Al 2.05 5.89 20.07", "Sc 0.00 7.73 21.00", "Al 2.05 3.14 21.07", "Al 2.05 0.43 22.06", "Al 0.00 5.02 22.09", "Al 2.05 6.85 23.08", "Sc 0.00 2.28 23.08", "Al 0.00 8.69 24.07", "Al 2.05 4.14 24.10", "Al 2.05 1.43 25.09", "Sc 0.00 5.97 25.15", "Al 2.05 7.81 26.09", "Al 0.00 3.28 26.22", "Sc 0.00 0.50 27.01", "Al 2.05 5.15 27.33", "Al 2.05 2.39 28.04", "Al 0.00 7.04 28.42", "Al 2.05 8.93 29.26", "Sc 0.00 4.15 29.47", "Al 2.05 6.34 30.27"]}, "run_times": ["r²SCAN stresses of the perfect crystal, for its lattice, in VASP (4 atoms): 128 s on 16 vCPUs (Intel Xeon).", "PBEsol stresses of the perfect crystal, for its lattice, in VASP (4 atoms): 77 s on 16 vCPUs (Intel Xeon).", "RPBE stresses of the perfect crystal, for its lattice, in VASP (4 atoms): 90 s on 16 vCPUs (AMD EPYC).", "r²SCAN relaxation in VASP, 9 runs (56 atoms): 637 to 2,202 s each on 32 vCPUs (AMD EPYC, Intel Xeon).", "r²SCAN single point from other starting moments in VASP (56 atoms): 674 s on 32 vCPUs (AMD EPYC).", "PBEsol relaxation in VASP, 10 runs (56 atoms): 290 to 898 s each on 32 vCPUs (AMD EPYC).", "RPBE relaxation in VASP, 9 runs (56 atoms): 350 to 1,332 s each on 32 vCPUs (AMD EPYC, Intel Xeon).", "r²SCAN relaxation in VASP, 16 runs (4 atoms): 70 to 253 s each on 16 vCPUs (AMD EPYC, Intel Xeon).", "r²SCAN single point from other starting moments in VASP (4 atoms): 309 s on 16 vCPUs (AMD EPYC).", "PBEsol relaxation in VASP, 17 runs (4 atoms): 33 to 61 s each on 16 vCPUs (AMD EPYC, Intel Xeon).", "RPBE relaxation in VASP, 17 runs (4 atoms): 37 to 81 s each on 16 vCPUs (AMD EPYC, Intel Xeon)."]}